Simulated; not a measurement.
{"material": "amorphous Si₇₆Sc₂₄ oxide", "family": "silicate, aluminate and oxynitride glasses", "design": {"Al": 0, "Mg": 0, "Sr": 0, "La": 0, "Y": 0, "Sc": 24, "Ta": 0, "Ti": 0, "nitrogen": 0}, "nominal_atomic_percent": {"Si": 26.39, "Sc": 8.33, "O": 65.28}, "method": "One small cell of this glass, which a learned potential quenched from the melt. r²SCAN in the DFT code relaxed the atoms without spin, in a cell whose volume the potential had set, and HSE06 was run on the result. A gap lies between a cell's highest filled and lowest empty levels at Γ, so tail and defect states count. The formation energy is from the elements' crystals and O₂ and N₂ molecules, with no correction. The quench is many orders of magnitude faster than any real melt's, and the glass has no hydrogen or pores, so a deposited film may be denser or lighter. This composition may crystallise or unmix when it is really melted.", "check_against_measurements": "None of these values has been checked against measurements.", "atoms_in_the_cell": {"O": 54, "Sc": 8, "Si": 21}, "shows_crystalline_order": false, "formation_energy_ev_per_atom": -3.083, "r2scan_gap_ev": 4.114, "hse06_gap_ev": 5.484, "relaxation": {"converged": true, "steps": 7, "energy_change_ev": -0.142, "largest_force_left_ev_per_angstrom": 0.045}, "structure_from_the_learned_potential": {"cubic_cell_side_angstrom": 10.647, "positions_angstrom": {"O": [[6.198, 8.524, 10.067], [5.757, 2.087, 2.921], [3.4, 2.106, 4.23], [7.782, 8.996, 8.083], [8.81, 7.896, 10.228], [0.007, 6.774, 4.295], [4.229, 9.031, 0.838], [1.505, 4.668, 2.531], [5.413, 1.453, 8.186], [7.143, 6.54, 8.769], [0.289, 7.656, 0.959], [9.549, 4.206, 2.971], [5.721, 6.726, 3.987], [6.778, 0.223, 6.425], [10.088, 2.056, 9.863], [5.187, 5.037, 9.785], [9.111, 4.594, 7.463], [3.812, 5.738, 2.402], [0.434, 10.415, 4.833], [0.581, 8.235, 6.491], [4.219, 9.791, 8.818], [9.984, 9.934, 1.968], [8.726, 6.208, 1.643], [2.776, 5.084, 0.171], [4.569, 4.47, 4.439], [5.343, 2.432, 5.832], [7.717, 2.536, 6.709], [0.765, 10.365, 0.013], [1.009, 3.383, 8.093], [7.853, 4.957, 5.197], [3.575, 3.094, 1.808], [2.981, 1.4, 9.359], [6.288, 0.049, 1.408], [6.557, 8.465, 5.719], [6.462, 4.497, 7.526], [3.832, 7.287, 9.596], [9.018, 9.564, 5.963], [5.448, 9.15, 3.294], [3.022, 5.201, 8.237], [10.225, 5.524, 10.247], [8.027, 2.09, 1.455], [0.444, 2.316, 1.971], [1.828, 8.944, 2.29], [0.412, 0.241, 7.327], [1.141, 5.612, 6.52], [2.42, 7.186, 4.764], [3.838, 0.419, 2.315], [7.693, 4.23, 10.01], [0.745, 2.897, 4.537], [2.844, 3.509, 6.259], [7.995, 8.069, 3.66], [7.881, 0.479, 3.51], [6.381, 4.781, 2.39], [3.134, 0.749, 6.838]], "Sc": [[9.859, 3.953, 9.099], [7.99, 4.213, 1.419], [9.91, 1.183, 0.978], [1.647, 1.414, 5.563], [1.069, 1.179, 9.053], [1.822, 7.09, 2.933], [9.214, 9.776, 3.79], [8.814, 5.991, 3.791]], "Si": [[7.823, 4.192, 6.612], [0.364, 3.469, 3.085], [7.499, 7.992, 9.312], [5.209, 5.397, 3.28], [7.478, 9.457, 6.59], [4.089, 3.207, 5.273], [1.057, 6.934, 5.59], [7.009, 1.18, 2.361], [9.652, 6.77, 0.422], [0.011, 9.744, 6.271], [6.64, 5.034, 9.046], [0.665, 9.269, 1.225], [3.932, 0.693, 8.265], [2.909, 4.542, 1.668], [1.951, 4.435, 7.307], [3.705, 5.669, 9.602], [4.149, 1.916, 2.763], [4.947, 9.93, 1.958], [6.422, 8.15, 4.123], [4.59, 8.687, 9.939], [6.33, 1.698, 6.849]]}}, "structure_relaxed_by_dft": {"cubic_cell_side_angstrom": 10.647, "positions_angstrom": {"O": [[6.199, 8.536, 10.046], [5.773, 2.092, 2.934], [3.414, 2.13, 4.223], [7.795, 8.93, 8.055], [8.81, 7.908, 10.242], [10.632, 6.788, 4.291], [4.227, 9.111, 0.779], [1.519, 4.655, 2.548], [5.376, 1.494, 8.184], [7.151, 6.5, 8.822], [0.254, 7.629, 1.023], [9.572, 4.215, 2.973], [5.74, 6.727, 3.988], [6.82, 0.229, 6.501], [10.147, 2.082, 9.871], [5.162, 5.027, 9.784], [9.086, 4.659, 7.492], [3.828, 5.748, 2.403], [0.447, 10.383, 4.85], [0.579, 8.209, 6.505], [4.237, 9.789, 8.756], [9.977, 9.954, 1.982], [8.67, 6.208, 1.649], [2.753, 5.101, 0.184], [4.633, 4.451, 4.434], [5.391, 2.396, 5.796], [7.731, 2.558, 6.781], [0.736, 10.326, 0.007], [1.027, 3.381, 8.04], [7.863, 4.941, 5.197], [3.607, 3.107, 1.793], [2.957, 1.348, 9.385], [6.303, 0.086, 1.413], [6.533, 8.514, 5.685], [6.431, 4.512, 7.518], [3.824, 7.299, 9.633], [9.019, 9.527, 5.933], [5.426, 9.142, 3.248], [2.99, 5.241, 8.25], [10.168, 5.482, 10.304], [8.069, 2.097, 1.496], [0.448, 2.287, 1.985], [1.812, 8.95, 2.297], [0.387, 0.197, 7.345], [1.154, 5.586, 6.465], [2.391, 7.217, 4.734], [3.846, 0.445, 2.31], [7.666, 4.193, 10.004], [0.743, 2.853, 4.539], [2.925, 3.548, 6.271], [7.98, 8.086, 3.633], [7.866, 0.482, 3.548], [6.389, 4.786, 2.368], [3.079, 0.769, 6.853]], "Sc": [[9.903, 3.965, 9.071], [7.979, 4.225, 1.374], [9.93, 1.184, 0.953], [1.643, 1.365, 5.536], [1.063, 1.119, 9.043], [1.794, 7.1, 2.918], [9.192, 9.777, 3.78], [8.81, 5.97, 3.795]], "Si": [[7.815, 4.216, 6.636], [0.366, 3.454, 3.089], [7.499, 7.965, 9.31], [5.225, 5.401, 3.276], [7.491, 9.45, 6.581], [4.138, 3.198, 5.278], [1.047, 6.934, 5.579], [7.03, 1.2, 2.375], [9.617, 6.761, 0.444], [0.007, 9.713, 6.279], [6.615, 5.0, 9.051], [0.632, 9.258, 1.238], [3.916, 0.705, 8.266], [2.918, 4.554, 1.686], [1.979, 4.439, 7.281], [3.695, 5.682, 9.616], [4.167, 1.938, 2.767], [4.954, 9.962, 1.925], [6.414, 8.171, 4.098], [4.598, 8.706, 9.899], [6.347, 1.712, 6.89]]}}, "run_times": ["a learned potential's quench at 7 K/ps in LAMMPS, 4 melts to a run, 4 runs (398 to 403 atoms): 2,810 to 4,871 s each on 4 vCPUs (AMD EPYC, Intel Xeon).", "a learned potential's quench of 6 small cells in LAMMPS (78 atoms): 222 s on 4 vCPUs (AMD EPYC).", "r²SCAN relaxation, 6 runs (78 to 83 atoms): 38 to 74 s each on 16 vCPUs (AMD EPYC, Intel Xeon).", "r²SCAN single point, 6 runs (78 to 83 atoms): 7 to 10 s each on 16 vCPUs (AMD EPYC, Intel Xeon).", "HSE06 single point, 6 runs (78 to 83 atoms): 12 to 25 s each on 16 vCPUs (AMD EPYC)."]}